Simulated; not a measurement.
{"formula": "Ba5B4TeO14", "space_group": "P4/mnc", "property": "infrared spectrum", "method": {"name": "r²SCAN, from the harmonic vibrations at Γ and the Born charges", "program": "dft", "known_error": "In our tests of r²SCAN on 200 measured infrared and Raman lines of 41 crystals, half of the frequencies were within 1.6% and nine in ten within 7%, soft ones worst, but no intensity was compared with a measurement."}, "notes": ["By symmetry, the optical modes are 9A1g + 9B1g + 8B2g + 15Eg, seen in Raman spectra alone; 9A2u + 22Eu, seen in infrared spectra alone; and 9A1u + 10A2g + 7B1u + 6B2u, seen in neither.", "Only a few kinds of bond are examined in naming a mode's motion, so it may also stretch others.", "The lines are at their harmonic, transverse frequencies. Stability away from Γ wasn't calculated. Intensities are areas, averaged over directions and for a mole of the formula as it's written. A relative one has the largest as 100, and is null where symmetry forbids the line. Brackets give the direction of the field that is absorbed. Only the main shares of the kinetic energy are given.", "The values leave out spin–orbit coupling.", "The remaining notes are on the crystal's structure and ground state.", "The gap in r²SCAN is typically 20 to 30% too narrow, by our tests."], "caution": "Some of these results are doubtful; see the notes after them.", "values": {"infrared_active_lines": 31, "strongest_line_cm-1": 1350, "its_intensity_km_per_mol": 5763, "total_intensity_km_per_mol": 18461, "highest_polar_longitudinal_frequency_cm-1": 1446, "lines": [{"frequency_cm-1": 13, "symmetry": "A2u (∥ c)", "relative_intensity": 0, "raman_active": false, "kinetic_energy": "Ba 68%, O 21%"}, {"frequency_cm-1": 36, "symmetry": "B1u", "relative_intensity": null, "raman_active": false, "kinetic_energy": "Ba 94%"}, {"frequency_cm-1": 41, "symmetry": "Eg", "relative_intensity": null, "raman_active": true, "kinetic_energy": "Ba 90%"}, {"frequency_cm-1": 53, "symmetry": "B1g", "relative_intensity": null, "raman_active": true, "kinetic_energy": "Ba 100%"}, {"frequency_cm-1": 60, "symmetry": "Eu (⊥ c)", "relative_intensity": 2, "raman_active": false, "kinetic_energy": "Ba 78%"}, {"frequency_cm-1": 67, "symmetry": "Eg", "relative_intensity": null, "raman_active": true, "kinetic_energy": "Ba 75%, O 24%"}, {"frequency_cm-1": 73, "symmetry": "A1u", "relative_intensity": null, "raman_active": false, "kinetic_energy": "Ba 96%"}, {"frequency_cm-1": 81, "symmetry": "Eu (⊥ c)", "relative_intensity": 1, "raman_active": false, "kinetic_energy": "Ba 61%, O 22%"}, {"frequency_cm-1": 92, "symmetry": "Eu (⊥ c)", "relative_intensity": 0, "raman_active": false, "kinetic_energy": "Ba 71%, O 17%"}, {"frequency_cm-1": 94, "symmetry": "Eg", "relative_intensity": null, "raman_active": true, "kinetic_energy": "Ba 68%, O 29%"}, {"frequency_cm-1": 95, "symmetry": "Eu (⊥ c)", "relative_intensity": 2, "raman_active": false, "kinetic_energy": "Ba 54%, Te 23%, O 20%"}, {"frequency_cm-1": 97, "symmetry": "A2g", "relative_intensity": null, "raman_active": false, "kinetic_energy": "Ba 96%"}, {"frequency_cm-1": 97, "symmetry": "A1u", "relative_intensity": null, "raman_active": false, "kinetic_energy": "Ba 56%, O 29%, Te 16%"}, {"frequency_cm-1": 99, "symmetry": "A1g", "relative_intensity": null, "raman_active": true, "kinetic_energy": "Ba 92%"}, {"frequency_cm-1": 103, "symmetry": "B1u", "relative_intensity": null, "raman_active": false, "kinetic_energy": "Ba 94%"}, {"frequency_cm-1": 103, "symmetry": "B1g", "relative_intensity": null, "raman_active": true, "kinetic_energy": "Ba 92%"}, {"frequency_cm-1": 103, "symmetry": "A2u (∥ c)", "relative_intensity": 3, "raman_active": false, "kinetic_energy": "Ba 66%, O 23%"}, {"frequency_cm-1": 109, "symmetry": "Eu (⊥ c)", "relative_intensity": 6, "raman_active": false, "kinetic_energy": "Ba 52%, Te 25%, O 22%"}, {"frequency_cm-1": 113, "symmetry": "A1u", "relative_intensity": null, "raman_active": false, "kinetic_energy": "Ba 37%, Te 34%, O 28%"}, {"frequency_cm-1": 119, "symmetry": "A2u (∥ c)", "relative_intensity": 1, "raman_active": false, "kinetic_energy": "Ba 54%, O 37%"}, {"frequency_cm-1": 124, "symmetry": "Eg", "relative_intensity": null, "raman_active": true, "kinetic_energy": "O 94%", "motion": "bends B₄TeO₁₄ groups"}, {"frequency_cm-1": 126, "symmetry": "B2u", "relative_intensity": null, "raman_active": false, "kinetic_energy": "Ba 91%"}, {"frequency_cm-1": 134, "symmetry": "Eg", "relative_intensity": null, "raman_active": true, "kinetic_energy": "O 73%, Ba 26%", "motion": "bends B₄TeO₁₄ groups"}, {"frequency_cm-1": 141, "symmetry": "B1u", "relative_intensity": null, "raman_active": false, "kinetic_energy": "O 90%", "motion": "bends B₄TeO₁₄ groups"}, {"frequency_cm-1": 141, "symmetry": "Eu (⊥ c)", "relative_intensity": 0, "raman_active": false, "kinetic_energy": "Ba 84%"}, {"frequency_cm-1": 142, "symmetry": "B2g", "relative_intensity": null, "raman_active": true, "kinetic_energy": "Ba 88%"}, {"frequency_cm-1": 153, "symmetry": "A2g", "relative_intensity": null, "raman_active": false, "kinetic_energy": "Ba 92%"}, {"frequency_cm-1": 173, "symmetry": "B2u", "relative_intensity": null, "raman_active": false, "kinetic_energy": "O 97%", "motion": "bends B₄TeO₁₄ groups"}, {"frequency_cm-1": 176, "symmetry": "Eg", "relative_intensity": null, "raman_active": true, "kinetic_energy": "O 75%", "motion": "turns B₄TeO₁₄ groups"}, {"frequency_cm-1": 176, "symmetry": "Eu (⊥ c)", "relative_intensity": 0, "raman_active": false, "kinetic_energy": "O 66%, Ba 15%", "motion": "bends B₄TeO₁₄ groups"}, {"frequency_cm-1": 177, "symmetry": "A2u (∥ c)", "relative_intensity": 11, "raman_active": false, "kinetic_energy": "O 43%, Ba 43%"}, {"frequency_cm-1": 184, "symmetry": "Eu (⊥ c)", "relative_intensity": 8, "raman_active": false, "kinetic_energy": "O 72%", "motion": "bends B₄TeO₁₄ groups"}, {"frequency_cm-1": 187, "symmetry": "A1g", "relative_intensity": null, "raman_active": true, "kinetic_energy": "O 82%, B 18%", "motion": "turns B₄TeO₁₄ groups"}, {"frequency_cm-1": 191, "symmetry": "A2g", "relative_intensity": null, "raman_active": false, "kinetic_energy": "O 75%, B 16%", "motion": "turns B₄TeO₁₄ groups"}, {"frequency_cm-1": 199, "symmetry": "B1g", "relative_intensity": null, "raman_active": true, "kinetic_energy": "O 82%, B 17%", "motion": "bends B₄TeO₁₄ groups"}, {"frequency_cm-1": 208, "symmetry": "Eg", "relative_intensity": null, "raman_active": true, "kinetic_energy": "O 83%", "motion": "turns B₄TeO₁₄ groups"}, {"frequency_cm-1": 217, "symmetry": "B2g", "relative_intensity": null, "raman_active": true, "kinetic_energy": "O 77%", "motion": "bends B₄TeO₁₄ groups"}, {"frequency_cm-1": 220, "symmetry": "A1u", "relative_intensity": null, "raman_active": false, "kinetic_energy": "O 78%", "motion": "bends B₄TeO₁₄ groups"}, {"frequency_cm-1": 232, "symmetry": "B1u", "relative_intensity": null, "raman_active": false, "kinetic_energy": "O 89%", "motion": "bends B₄TeO₁₄ groups"}, {"frequency_cm-1": 235, "symmetry": "Eg", "relative_intensity": null, "raman_active": true, "kinetic_energy": "O 90%", "motion": "bends B₄TeO₁₄ groups"}, {"frequency_cm-1": 246, "symmetry": "A1u", "relative_intensity": null, "raman_active": false, "kinetic_energy": "O 91%", "motion": "bends B₄TeO₁₄ groups"}, {"frequency_cm-1": 248, "symmetry": "B2u", "relative_intensity": null, "raman_active": false, "kinetic_energy": "O 80%", "motion": "bends B₄TeO₁₄ groups"}, {"frequency_cm-1": 254, "symmetry": "A1g", "relative_intensity": null, "raman_active": true, "kinetic_energy": "O 80%", "motion": "bends B₄TeO₁₄ groups"}, {"frequency_cm-1": 256, "symmetry": "B1u", "relative_intensity": null, "raman_active": false, "kinetic_energy": "O 94%", "motion": "bends B₄TeO₁₄ groups"}, {"frequency_cm-1": 257, "symmetry": "Eu (⊥ c)", "relative_intensity": 13, "raman_active": false, "kinetic_energy": "O 82%", "motion": "bends B₄TeO₁₄ groups"}, {"frequency_cm-1": 263, "symmetry": "A2u (∥ c)", "relative_intensity": 0, "raman_active": false, "kinetic_energy": "O 96%", "motion": "bends B₄TeO₁₄ groups"}, {"frequency_cm-1": 263, "symmetry": "A2g", "relative_intensity": null, "raman_active": false, "kinetic_energy": "O 84%", "motion": "bends B₄TeO₁₄ groups"}, {"frequency_cm-1": 264, "symmetry": "B1g", "relative_intensity": null, "raman_active": true, "kinetic_energy": "O 82%", "motion": "bends B₄TeO₁₄ groups"}, {"frequency_cm-1": 269, "symmetry": "Eg", "relative_intensity": null, "raman_active": true, "kinetic_energy": "O 98%", "motion": "bends B₄TeO₁₄ groups"}, {"frequency_cm-1": 287, "symmetry": "Eu (⊥ c)", "relative_intensity": 5, "raman_active": false, "kinetic_energy": "O 79%", "motion": "bends B₄TeO₁₄ groups"}, {"frequency_cm-1": 292, "symmetry": "A2u (∥ c)", "relative_intensity": 7, "raman_active": false, "kinetic_energy": "O 60%, Te 30%", "motion": "bends B₄TeO₁₄ groups"}, {"frequency_cm-1": 317, "symmetry": "A1u", "relative_intensity": null, "raman_active": false, "kinetic_energy": "O 67%, Te 17%, B 16%", "motion": "bends B₄TeO₁₄ groups"}, {"frequency_cm-1": 321, "symmetry": "B2g", "relative_intensity": null, "raman_active": true, "kinetic_energy": "O 82%, B 16%", "motion": "bends B₄TeO₁₄ groups"}, {"frequency_cm-1": 328, "symmetry": "Eg", "relative_intensity": null, "raman_active": true, "kinetic_energy": "O 94%", "motion": "bends B₄TeO₁₄ groups"}, {"frequency_cm-1": 330, "symmetry": "Eu (⊥ c)", "relative_intensity": 17, "raman_active": false, "kinetic_energy": "O 70%, Te 28%", "motion": "bends B₄TeO₁₄ groups"}, {"frequency_cm-1": 332, "symmetry": "Eg", "relative_intensity": null, "raman_active": true, "kinetic_energy": "O 93%", "motion": "bends B₄TeO₁₄ groups"}, {"frequency_cm-1": 337, "symmetry": "B2u", "relative_intensity": null, "raman_active": false, "kinetic_energy": "O 99%", "motion": "bends B₄TeO₁₄ groups"}, {"frequency_cm-1": 344, "symmetry": "Eu (⊥ c)", "relative_intensity": 3, "raman_active": false, "kinetic_energy": "O 75%, Te 19%", "motion": "bends B₄TeO₁₄ groups"}, {"frequency_cm-1": 433, "symmetry": "B1g", "relative_intensity": null, "raman_active": true, "kinetic_energy": "O 88%", "motion": "stretches Te–O antisymmetrically"}, {"frequency_cm-1": 434, "symmetry": "B2g", "relative_intensity": null, "raman_active": true, "kinetic_energy": "O 88%", "motion": "stretches Te–O antisymmetrically"}, {"frequency_cm-1": 441, "symmetry": "A1g", "relative_intensity": null, "raman_active": true, "kinetic_energy": "O 93%", "motion": "stretches Te–O symmetrically"}, {"frequency_cm-1": 445, "symmetry": "Eu (⊥ c)", "relative_intensity": 3, "raman_active": false, "kinetic_energy": "O 81%"}, {"frequency_cm-1": 448, "symmetry": "Eu (⊥ c)", "relative_intensity": 3, "raman_active": false, "kinetic_energy": "O 81%"}, {"frequency_cm-1": 452, "symmetry": "A2g", "relative_intensity": null, "raman_active": false, "kinetic_energy": "O 93%", "motion": "stretches Te–O symmetrically"}, {"frequency_cm-1": 535, "symmetry": "B2u", "relative_intensity": null, "raman_active": false, "kinetic_energy": "O 91%", "motion": "bends B₄TeO₁₄ groups"}, {"frequency_cm-1": 536, "symmetry": "Eg", "relative_intensity": null, "raman_active": true, "kinetic_energy": "O 91%", "motion": "bends B₄TeO₁₄ groups"}, {"frequency_cm-1": 537, "symmetry": "B1u", "relative_intensity": null, "raman_active": false, "kinetic_energy": "O 90%", "motion": "bends B₄TeO₁₄ groups"}, {"frequency_cm-1": 544, "symmetry": "A2u (∥ c)", "relative_intensity": 0, "raman_active": false, "kinetic_energy": "O 90%", "motion": "bends B₄TeO₁₄ groups"}, {"frequency_cm-1": 545, "symmetry": "A1u", "relative_intensity": null, "raman_active": false, "kinetic_energy": "O 92%", "motion": "bends B₄TeO₁₄ groups"}, {"frequency_cm-1": 546, "symmetry": "Eg", "relative_intensity": null, "raman_active": true, "kinetic_energy": "O 91%", "motion": "bends B₄TeO₁₄ groups"}, {"frequency_cm-1": 601, "symmetry": "A2g", "relative_intensity": null, "raman_active": false, "kinetic_energy": "O 94%"}, {"frequency_cm-1": 604, "symmetry": "A1g", "relative_intensity": null, "raman_active": true, "kinetic_energy": "O 96%"}, {"frequency_cm-1": 612, "symmetry": "B1g", "relative_intensity": null, "raman_active": true, "kinetic_energy": "O 86%", "motion": "bends B₄TeO₁₄ groups"}, {"frequency_cm-1": 614, "symmetry": "B2g", "relative_intensity": null, "raman_active": true, "kinetic_energy": "O 86%", "motion": "bends B₄TeO₁₄ groups"}, {"frequency_cm-1": 622, "symmetry": "Eu (⊥ c)", "relative_intensity": 0, "raman_active": false, "kinetic_energy": "O 85%", "motion": "bends B₄TeO₁₄ groups"}, {"frequency_cm-1": 626, "symmetry": "Eu (⊥ c)", "relative_intensity": 0, "raman_active": false, "kinetic_energy": "O 85%", "motion": "bends B₄TeO₁₄ groups"}, {"frequency_cm-1": 637, "symmetry": "A1g", "relative_intensity": null, "raman_active": true, "kinetic_energy": "O 89%", "motion": "stretches Te–O symmetrically"}, {"frequency_cm-1": 646, "symmetry": "A2g", "relative_intensity": null, "raman_active": false, "kinetic_energy": "O 92%", "motion": "stretches Te–O symmetrically"}, {"frequency_cm-1": 660, "symmetry": "A2u (∥ c)", "relative_intensity": 11, "raman_active": false, "kinetic_energy": "O 83%, Te 17%", "motion": "stretches Te–O antisymmetrically"}, {"frequency_cm-1": 668, "symmetry": "A1u", "relative_intensity": null, "raman_active": false, "kinetic_energy": "O 82%, Te 17%", "motion": "stretches Te–O antisymmetrically"}, {"frequency_cm-1": 728, "symmetry": "Eu (⊥ c)", "relative_intensity": 2, "raman_active": false, "kinetic_energy": "B 73%, O 26%", "motion": "bends B₄TeO₁₄ groups"}, {"frequency_cm-1": 729, "symmetry": "Eu (⊥ c)", "relative_intensity": 25, "raman_active": false, "kinetic_energy": "B 73%, O 27%", "motion": "bends B₄TeO₁₄ groups"}, {"frequency_cm-1": 754, "symmetry": "A1g", "relative_intensity": null, "raman_active": true, "kinetic_energy": "B 75%, O 25%", "motion": "bends B₄TeO₁₄ groups"}, {"frequency_cm-1": 754, "symmetry": "A2g", "relative_intensity": null, "raman_active": false, "kinetic_energy": "B 75%, O 25%", "motion": "bends B₄TeO₁₄ groups"}, {"frequency_cm-1": 764, "symmetry": "B1g", "relative_intensity": null, "raman_active": true, "kinetic_energy": "B 70%, O 30%", "motion": "bends B₄TeO₁₄ groups"}, {"frequency_cm-1": 769, "symmetry": "B2g", "relative_intensity": null, "raman_active": true, "kinetic_energy": "B 68%, O 32%", "motion": "bends B₄TeO₁₄ groups"}, {"frequency_cm-1": 881, "symmetry": "Eu (⊥ c)", "relative_intensity": 15, "raman_active": false, "kinetic_energy": "O 87%", "motion": "stretches B–O"}, {"frequency_cm-1": 882, "symmetry": "Eu (⊥ c)", "relative_intensity": 1, "raman_active": false, "kinetic_energy": "O 87%", "motion": "stretches B–O"}, {"frequency_cm-1": 890, "symmetry": "B1g", "relative_intensity": null, "raman_active": true, "kinetic_energy": "O 86%", "motion": "stretches B–O"}, {"frequency_cm-1": 891, "symmetry": "B2g", "relative_intensity": null, "raman_active": true, "kinetic_energy": "O 86%", "motion": "stretches B–O"}, {"frequency_cm-1": 897, "symmetry": "A1g", "relative_intensity": null, "raman_active": true, "kinetic_energy": "O 91%", "motion": "stretches B–O"}, {"frequency_cm-1": 898, "symmetry": "A2g", "relative_intensity": null, "raman_active": false, "kinetic_energy": "O 91%", "motion": "stretches B–O"}, {"frequency_cm-1": 1121, "symmetry": "B1g", "relative_intensity": null, "raman_active": true, "kinetic_energy": "B 60%, O 40%", "motion": "stretches B–O symmetrically"}, {"frequency_cm-1": 1125, "symmetry": "B2g", "relative_intensity": null, "raman_active": true, "kinetic_energy": "B 61%, O 39%", "motion": "stretches B–O symmetrically"}, {"frequency_cm-1": 1148, "symmetry": "Eu (⊥ c)", "relative_intensity": 40, "raman_active": false, "kinetic_energy": "B 63%, O 37%", "motion": "stretches B–O symmetrically"}, {"frequency_cm-1": 1161, "symmetry": "Eu (⊥ c)", "relative_intensity": 36, "raman_active": false, "kinetic_energy": "B 62%, O 37%", "motion": "stretches B–O symmetrically"}, {"frequency_cm-1": 1187, "symmetry": "A1g", "relative_intensity": null, "raman_active": true, "kinetic_energy": "B 63%, O 37%", "motion": "stretches B–O symmetrically"}, {"frequency_cm-1": 1188, "symmetry": "A2g", "relative_intensity": null, "raman_active": false, "kinetic_energy": "B 64%, O 36%", "motion": "stretches B–O symmetrically"}, {"frequency_cm-1": 1344, "symmetry": "Eg", "relative_intensity": null, "raman_active": true, "kinetic_energy": "B 74%, O 26%", "motion": "stretches B–O antisymmetrically"}, {"frequency_cm-1": 1349, "symmetry": "B1u", "relative_intensity": null, "raman_active": false, "kinetic_energy": "B 74%, O 26%", "motion": "stretches B–O antisymmetrically"}, {"frequency_cm-1": 1350, "symmetry": "A2u (∥ c)", "relative_intensity": 100, "raman_active": false, "kinetic_energy": "B 75%, O 25%", "motion": "stretches B–O antisymmetrically"}, {"frequency_cm-1": 1359, "symmetry": "B2u", "relative_intensity": null, "raman_active": false, "kinetic_energy": "B 74%, O 26%", "motion": "stretches B–O antisymmetrically"}, {"frequency_cm-1": 1366, "symmetry": "Eg", "relative_intensity": null, "raman_active": true, "kinetic_energy": "B 73%, O 27%", "motion": "stretches B–O antisymmetrically"}, {"frequency_cm-1": 1449, "symmetry": "A1u", "relative_intensity": null, "raman_active": false, "kinetic_energy": "B 71%, O 29%", "motion": "stretches B–O antisymmetrically"}]}, "structure": {"cell": {"a": 7.951, "c": 10.875}, "sites": [["Ba", "2a", 0, 0, 0], ["Ba", "8g", 0.1645, 0.6645, 0.25], ["B", "8h", 0.1494, 0.3721, 0], ["Te", "2b", 0, 0, 0.5], ["O", "4e", 0, 0, 0.3263], ["O", "8h", 0.2525, 0.5219, 0], ["O", "16i", 0.103, 0.3069, 0.1098]], "relaxed_in": "r²SCAN", "starting_structure": "a guess, made by putting other elements into another crystal's structure, and relaxing or resizing it with learned potentials"}, "ground_state": {"method": "r²SCAN", "program": "dft", "energy_above_hull_meV_per_atom": 0, "magnetic_order": "none"}, "notes_on_the_results": {"notes": ["The Born charges, as means over directions and each element's atoms, are 2.73 for Ba, 2.19 for B, 4.73 for Te and −1.94 for O. A line's dipole needn't follow from the mean Born charges, since their principal values run from 0.61 to 3.04 for B and from −2.95 to −1.35 for O.", "The lowest vibration at Γ, at 13 cm⁻¹, is too near zero to tell whether the crystal would distort."]}, "run_times": {"this_property": ["r²SCAN DFPT Γ-point phonons, permittivity and Born charges with their ground state (48 atoms, 3×3×3 k-mesh, further k-points of its own for the field's response): 2.0 min on 16 vCPUs (AMD EPYC)."]}}